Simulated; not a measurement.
{"title": "A molecule breaks one of a surface atom's bonds (the etchant: HBr; the proton's relay: none; the surface: Si(111), with one Br on each top Si atom; the site: 1; the bond: to *Si (a back bond); the atom's end groups: Br₂; the atom's bonds to the solid: 2; the earlier steps: 1 × Br₂)", "sort": "a molecule breaks one of a surface atom's bonds", "series": [{"series": "A molecule breaks one of a surface atom's bonds (the proton's relay: none; the surface: Si(111), with one Br on each top Si atom; the site: 1; the bond: to *Si (a back bond); the atom's end groups: Br₂; the atom's bonds to the solid: 2; the earlier steps: 1 × Br₂)", "what_changes": "the etchant", "here": "HBr"}, {"series": "A molecule breaks one of a surface atom's bonds (the etchant: HBr; the proton's relay: none; the atom's end groups: Br₂; the atom's bonds to the solid: 2; the earlier steps: 1 × Br₂; the kind of bond: one to the solid)", "what_changes": "the surface and its site", "here": "Si(111), with one Br on each top Si atom; site 1; (*Si)₂SiBr₂; bond to *Si (a back bond)"}, {"series": "A molecule breaks one of a surface atom's bonds (the etchant: HBr; the proton's relay: none; the surface: Si(111), with one Br on each top Si atom; the site: 1; the atom's end groups at first: Br; the kind of bond: one to the solid; the earlier steps' gas: Br₂)", "what_changes": "the number of earlier steps on that atom", "here": "1, (*Si)₂SiBr₂, bond to *Si (a back bond)"}, {"series": "A molecule breaks one of a surface atom's bonds (the etchant: HX; the proton's relay: none; the surface: Si(111), with one X on each top Si atom; the site: 1; the bond: to *Si (a back bond); the atom's end groups: X₂; the atom's bonds to the solid: 2; the earlier steps: 1 × X₂)", "what_changes": "the halogen X", "here": "Br"}], "method": "The structures were to be converged with r²SCAN+rVV10 on a slab, in the DFT code, after any search for them with a learned potential.", "no_result": "The step wasn't searched, since the product of the earlier step (*Si)₃SiBr + Br₂(g) → (*Si)₂SiBr₂ + *SiBr rearranged as it relaxed. ", "run_times": ["r²SCAN+rVV10 relaxation, with the learned potential PET-MAD choosing the steps, 5 runs (72 to 74 atoms): 26 to 43 s each on 16 vCPUs (AMD EPYC).", "r²SCAN+rVV10 single point, with a search for lower electronic states, 5 runs (72 to 74 atoms): 44 to 65 s each on 16 vCPUs (AMD EPYC).", "search for the lowest product with the learned potential PET-MAD and D3(BJ), 2 runs (74 atoms): 204 to 229 s each on 16 vCPUs (AMD EPYC, Intel Xeon).", "r²SCAN+rVV10 relaxation of a molecule in the DFT code, with the learned potential PET-MAD choosing the steps (2 atoms): 9 s on 8 vCPUs (AMD EPYC).", "r²SCAN+rVV10 single point of a molecule in the DFT code, with a search for lower electronic states (2 atoms): 12 s on 8 vCPUs (AMD EPYC)."]}